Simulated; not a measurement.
{"material": "amorphous Si₈₅Y₁₅ oxynitride with 26% N", "family": "silicate, aluminate and oxynitride glasses", "design": {"Al": 0, "Mg": 0, "Sr": 0, "La": 0, "Y": 15, "Sc": 0, "Ta": 0, "Ti": 0, "nitrogen": 26}, "nominal_atomic_percent": {"Si": 31.44, "Y": 5.55, "O": 46.63, "N": 16.38}, "method": "One small cell of this glass, which a learned potential quenched from the melt. r²SCAN in the DFT code relaxed the atoms without spin, in a cell whose volume the potential had set, and HSE06 was run on the result. A gap lies between a cell's highest filled and lowest empty levels at Γ, so tail and defect states count. The formation energy is from the elements' crystals and O₂ and N₂ molecules, with no correction. The quench is many orders of magnitude faster than any real melt's, and the glass has no hydrogen or pores, so a deposited film may be denser or lighter. This composition may crystallise, unmix or lose nitrogen when it is really melted.", "check_against_measurements": "None of these values has been checked against measurements.", "atoms_in_the_cell": {"N": 12, "O": 36, "Si": 24, "Y": 4}, "shows_crystalline_order": false, "formation_energy_ev_per_atom": -2.463, "r2scan_gap_ev": 3.838, "hse06_gap_ev": 4.795, "relaxation": {"converged": true, "steps": 15, "energy_change_ev": -0.16, "largest_force_left_ev_per_angstrom": 0.049}, "structure_from_the_learned_potential": {"cubic_cell_side_angstrom": 10.048, "positions_angstrom": {"N": [[5.081, 3.5, 9.81], [5.501, 4.398, 5.053], [1.628, 4.18, 9.13], [5.158, 6.063, 0.984], [8.938, 1.251, 5.233], [7.656, 2.955, 3.277], [4.498, 6.877, 5.853], [2.76, 4.652, 1.547], [7.714, 6.619, 9.675], [1.313, 0.191, 7.757], [2.99, 8.602, 9.965], [0.103, 3.309, 1.438]], "O": [[5.411, 6.199, 8.371], [8.839, 7.753, 1.956], [3.841, 2.634, 7.594], [9.489, 6.225, 4.931], [5.127, 3.715, 2.438], [0.282, 5.925, 0.725], [4.087, 6.163, 3.403], [1.568, 0.854, 0.875], [0.285, 2.987, 7.198], [9.595, 1.269, 9.599], [0.477, 9.194, 5.466], [8.195, 5.256, 1.962], [8.254, 8.481, 5.161], [7.712, 3.04, 0.587], [4.716, 9.626, 2.779], [0.006, 3.706, 4.762], [2.987, 9.232, 5.66], [6.445, 1.91, 8.505], [1.747, 8.567, 2.153], [6.782, 6.621, 4.256], [5.546, 9.388, 5.27], [7.589, 6.528, 6.819], [9.401, 0.977, 2.42], [4.172, 0.815, 9.399], [8.793, 9.646, 7.546], [5.578, 8.447, 9.96], [7.34, 4.289, 8.266], [5.371, 1.804, 4.252], [1.567, 1.514, 5.458], [0.255, 8.88, 9.825], [1.47, 5.237, 6.491], [2.444, 4.241, 4.452], [1.402, 6.089, 3.585], [7.202, 0.212, 3.44], [4.594, 9.006, 7.626], [9.554, 5.515, 8.069]], "Si": [[2.772, 5.169, 3.185], [5.288, 6.027, 4.628], [5.631, 0.226, 3.909], [0.092, 1.616, 1.107], [4.309, 9.194, 9.18], [4.424, 8.532, 6.08], [8.443, 3.683, 1.911], [4.856, 2.138, 8.748], [5.95, 6.795, 9.763], [8.005, 6.85, 5.308], [9.959, 9.968, 8.654], [1.721, 0.02, 6.146], [8.273, 1.39, 3.598], [0.711, 4.522, 7.772], [0.173, 2.366, 5.649], [0.919, 5.071, 4.904], [1.191, 4.547, 0.69], [6.785, 3.281, 9.375], [4.548, 4.507, 1.118], [7.985, 5.794, 8.207], [5.923, 3.288, 3.818], [8.775, 6.475, 1.013], [1.632, 9.175, 0.652], [8.991, 9.707, 5.926]], "Y": [[0.16, 7.974, 3.483], [4.057, 7.893, 1.838], [4.32, 4.939, 7.041], [2.039, 1.992, 8.754]]}}, "structure_relaxed_by_dft": {"cubic_cell_side_angstrom": 10.048, "positions_angstrom": {"N": [[5.046, 3.538, 9.8], [5.569, 4.412, 5.016], [1.602, 4.178, 9.102], [5.199, 6.069, 1.043], [8.958, 1.216, 5.183], [7.63, 2.916, 3.184], [4.55, 6.856, 5.893], [2.749, 4.688, 1.549], [7.716, 6.59, 9.704], [1.34, 0.199, 7.751], [2.994, 8.591, 9.986], [0.115, 3.309, 1.419]], "O": [[5.442, 6.354, 8.429], [8.833, 7.781, 1.927], [3.887, 2.601, 7.613], [9.41, 6.179, 4.872], [5.086, 3.702, 2.441], [0.299, 5.944, 0.702], [4.042, 6.14, 3.431], [1.582, 0.858, 0.853], [0.361, 2.928, 7.157], [9.626, 1.295, 9.561], [0.502, 9.147, 5.492], [8.278, 5.291, 2.039], [8.276, 8.48, 5.121], [7.755, 3.284, 0.474], [4.679, 9.588, 2.899], [10.033, 3.655, 4.721], [3.034, 9.194, 5.695], [6.467, 1.945, 8.543], [1.705, 8.564, 2.14], [6.74, 6.679, 4.225], [5.588, 9.415, 5.357], [7.595, 6.592, 6.803], [9.391, 0.963, 2.374], [4.193, 0.807, 9.452], [8.806, 9.64, 7.527], [5.576, 8.478, 0.028], [7.062, 4.377, 8.109], [5.397, 1.802, 4.273], [1.596, 1.45, 5.406], [0.246, 8.893, 9.818], [1.313, 5.278, 6.467], [2.399, 4.218, 4.472], [1.353, 6.058, 3.572], [7.188, 0.189, 3.432], [4.627, 9.0, 7.685], [9.402, 5.309, 8.119]], "Si": [[2.743, 5.142, 3.211], [5.27, 6.029, 4.623], [5.637, 0.213, 3.966], [0.11, 1.616, 1.085], [4.325, 9.185, 9.231], [4.479, 8.513, 6.145], [8.467, 3.718, 1.89], [4.874, 2.113, 8.792], [5.977, 6.847, 9.846], [7.971, 6.86, 5.267], [9.973, 9.971, 8.634], [1.754, 10.026, 6.14], [8.266, 1.367, 3.553], [0.659, 4.491, 7.749], [0.219, 2.32, 5.601], [0.862, 5.047, 4.884], [1.2, 4.569, 0.662], [6.732, 3.367, 9.338], [4.547, 4.53, 1.132], [7.886, 5.815, 8.19], [5.917, 3.272, 3.793], [8.802, 6.478, 1.021], [1.628, 9.171, 0.64], [9.02, 9.681, 5.908]], "Y": [[0.144, 7.965, 3.47], [4.028, 7.896, 1.877], [4.647, 4.89, 7.138], [2.072, 1.996, 8.745]]}}, "run_times": ["a learned potential's quench at 7 K/ps in LAMMPS, 4 melts to a run, 4 runs (400 to 403 atoms): 3,971 to 4,975 s each on 4 vCPUs (AMD EPYC).", "a learned potential's quench of 6 small cells in LAMMPS (81 atoms): 216 s on 4 vCPUs (AMD EPYC).", "r²SCAN relaxation, 6 runs (76 to 81 atoms): 18 to 148 s each on 16 vCPUs (AMD EPYC, Intel Xeon).", "r²SCAN single point, 6 runs (76 to 81 atoms): 6 to 14 s each on 16 vCPUs (AMD EPYC, Intel Xeon).", "HSE06 single point, 6 runs (76 to 81 atoms): 11 to 22 s each on 16 vCPUs (AMD EPYC)."]}